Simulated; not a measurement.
{"formula": "La2IrSn", "space_group": "P2_1/m", "property": "Bader charges", "method": {"name": "r²SCAN, with Bader's analysis of the density", "program": "our DFT code", "known_error": "In our tests on over 100 crystals, our DFT code's and VASP's mean charges of an element differed by 0.01 e in the median, and by about 0.3 e at most, in perchlorates, where our DFT code's match a calculation with all the electrons."}, "notes": ["A Bader charge is not an oxidation state: in a salt it's usually smaller, and in an alloy it also counts how the atoms share the space.", "Our own script averages the atoms' charges, and gives any maximum of the density on a bond between two like atoms of a non-metal or metalloid to those atoms.", "Electrons between the atoms, as in an electride, count as an atom's unless the density has a maximum there.", "The values leave out spin–orbit coupling."], "values": {"mean_charges_e": {"La": 1.38, "Ir": -1.79, "Sn": -0.96}, "mean_basin_volumes_Å3": {"La": 24.5, "Ir": 30.9, "Sn": 35.8}}, "structure": {"cell": {"a": 6.552, "b": 4.068, "c": 9.227, "beta": 109.94}, "sites": [["La", "2e", 0.1711, 0.25, 0.3888], ["La", "2e", 0.74, 0.25, 0.9597], ["Ir", "2e", 0.109, 0.25, 0.8006], ["Sn", "2e", 0.6409, 0.25, 0.2947]], "relaxed_in": "r²SCAN", "starting_structure": "a guess, made by putting other elements into a known structure and scaling its cell"}, "ground_state": {"method": "r²SCAN", "program": "our DFT code", "energy_above_hull_meV_per_atom": 49, "magnetic_order": "none"}, "run_times": {"this_property": ["Our DFT code, r²SCAN single point with Bader charges (8 atoms, 378 k-points): 8 s on 16 vCPUs (AMD EPYC)."]}}